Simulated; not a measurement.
{"formula": "YPd6O8", "space_group": "Fm-3m", "property": "orbital make-up of the electronic states", "method": {"name": "r²SCAN, with Löwdin's projections of the states", "program": "our DFT code", "known_error": "In our tests on 61 crystals, our DFT code and VASP agreed within 0.05 eV on a centre and 1 point on a share nine times in ten, but another choice of orbitals often changes a share by 10 to 60% of itself, and typically moves a centre by 0.1 eV, or by 0.3 for an early metal's d and 0.7 for a metal's p."}, "notes": ["Our DFT code projects the states on free atoms' orbitals, made orthogonal by Löwdin's method, and our own script averages over energy, so counts and shares are approximate.", "A shell's centre is the mean energy of the middle 80% of its filled states, over all its element's atoms, and its marks are the means around their 10% and 90% points. Its count includes its share of the bonds, so a formally empty shell has one too.", "What a shell has below the lowest energy that is counted, as in the 2s bands of N, O and F, is left out, so its count can be short.", "Energies are from the Fermi level, and states are counted down to −12 eV. A shell may have gaps between its marks, so its centre is a mean and needn't be a level. Weight in a distant band can pull a mark far out, and the centre too.", "Densities of states are of both spins, and are converged to about 5%, except beside narrow peaks and in dips. Those at the Fermi level are averaged over about 0.1 eV, so beside a steep edge they take in its tail.", "The rest of the states lies in shells that aren't named, such as most elements' outer s, or in no orbital, as between the atoms. Most metals' empty p shells aren't projected on, so their neighbours' counts and shares take in part of that weight.", "The d shell of Y is wide enough to take in part of the neighbours' states, so its weight in the filled states and at the Fermi level can be too high.", "The remaining notes are on the crystal's structure and ground state.", "Without a U, r²SCAN can turn an insulating oxide or halide with moments into a metal.", "r²SCAN can give a metal moments that are too large, or that the real one lacks, and can choose the wrong order."], "caution": "The crystal's structure or ground state is in some doubt; see the notes after the results.", "structure": {"cell": {"a": 9.589}, "sites": [["Y", "4a", 0, 0, 0], ["Pd", "24d", 0, 0.25, 0.25], ["O", "32f", 0.1411, 0.1411, 0.1411]], "relaxed_in": "r²SCAN", "starting_structure": "a guess, made by putting other elements into another crystal's structure, and relaxing or resizing it with learned potentials"}, "values": {"filled_shells": {"Y 4d": {"electrons_per_atom": 1.1, "centre_eV": -4.5, "lower_mark_eV": -6.5, "upper_mark_eV": -1.1}, "Pd 4d": {"electrons_per_atom": 8.5, "centre_eV": -2.16, "lower_mark_eV": -5.9, "upper_mark_eV": -0.4}, "O 2p": {"electrons_per_atom": 4.9, "centre_eV": -4.26, "lower_mark_eV": -6.5, "upper_mark_eV": -0.8}}, "states_at_the_fermi_level_per_eV_per_atom": 0.63, "mean_states_per_eV_per_atom_in_ranges_from_the_fermi_level": {"−1.5 to 0 eV": 1.31, "−0.3 to 0 eV": 1.07, "0 to 0.3 eV": 0.22, "0 to 1.5 eV": 0.048}, "shares_at_the_fermi_level_percent": {"Pd 4d": 63, "O 2p": 29, "Y 4d": 1, "the rest": 7}, "states_at_the_fermi_level_per_eV_per_atom_of_its_element": {"Y 4d": 0.075, "Pd 4d": 0.99, "O 2p": 0.35}}, "ground_state": {"method": "r²SCAN", "program": "our DFT code", "energy_above_hull_meV_per_atom": 12, "magnetic_order": "ferromagnetic", "kind_of_order_is_decided_in_this_method": false}, "notes_on_the_results": {"notes": ["Within 1.5 eV of the Fermi level the density of states, per eV and atom and averaged over about 0.1 eV, is highest (1.76) at −0.95 eV. It stays above half of that from −2.23 to −0.08 eV, which reaches beyond those 1.5 eV. Unaveraged, it is under 0.002, as in a gap or a very light band, from about +0.18 to +1.43 eV.", "The remaining notes are on the crystal's structure and ground state.", "The magnetic order is undecided, since the lowest states are too close to rank with confidence.", "The ground state's Fermi level lies about 0.2 eV below a gap of about 1.3 eV, with 1 hole between them for every 15 atoms."]}, "run_times": {"this_property": ["Our DFT code, r²SCAN single point with density of states (15 atoms, 7×7×7 k-mesh, 12×12×12 k-mesh for the density of states, spin-polarised): 30 s on 16 vCPUs (AMD EPYC)."]}}